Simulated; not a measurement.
{"property": "nucleation of a metal on a surface: a small cluster, flat against heaped", "metal": "Nb", "atoms": 6, "substrate": "monolayer h-BN", "series": ["Nb clusters on monolayer h-BN, by the number of atoms", "Clusters of 6 atoms on monolayer h-BN, by the metal", "Clusters of 6 Nb atoms, by the substrate"], "slab": "It's one free-standing layer. Its cell has 50 atoms.", "method": "Plane-wave PAW DFT, with a dipole correction, a 2×2 k-mesh and 0.03 eV of Gaussian smearing, from which the energies are extrapolated to none. r²SCAN+rVV10 (cutoff 510 eV) chose the structures. PBEsol (510 eV) and rev-vdW-DF2 (510 eV) relaxed those again wherever they give a value, with no wider search. Each of these has its own lattice constant. HSE06+D3(BJ) (510 eV) gives single points on r²SCAN+rVV10's structures. In the DFT code each final energy had a search for lower electronic states with collinear spins, which doesn't try every magnetic order. There is no spin–orbit, zero-point or thermal term, and no vibrations were calculated. The free atom is in each method's lowest state, which needn't be the real atom's.", "search": "The learned potentials PET-MAD-S v1.6.0 and PET-OMat-S v1.0.0 (with D3) and a third one relaxed 490 random, grown and altered starts, and any that split or came within 4.3 Å of its periodic image was dropped. r²SCAN+rVV10 at 450 eV on a 1×1 k-mesh shifted off Γ began to relax 22 of their low structures, and went on with 7, of which 3 had the full settings. A potential also chose some of the relaxations' steps, but every structure here ends on DFT's own forces (at most 0.06 eV/Å, or 0.08 in the other relaxed methods).", "definitions": "A cluster is heaped if an atom sits on top of others, or stands over 1.2 Å above one and clearly further from the slab, so an upright one counts. Any other is called flat, and can be tilted, puckered or even three-dimensional. Either may be a saddle. One under which a bond of the slab has parted counts apart, as reacted. Reactions, alloying and defects weren't searched for. But for their difference, the energies are of the lower of flat and heaped, and a positive binding is a gain.", "known_errors": "This method missed our own marks against measurements. In r²SCAN+rVV10, dimers' binding on metals had a median error of 47% (0.09 eV; always guessing the measured median gives 34%), too strong in 6 of 14, with the right sign in 10 of 11 changes over 0.1 eV. Lone atoms' binding, nearly all on metals, had a median error of 26% (0.53 eV; always guessing the measured median gives 15%), too strong in 21 of 26, with the right sign in 48 of 62 changes over 0.1 eV. Whether the flat cluster of six is the lower gave the observed wetting in 50 of 59 pairs, and wrongly said 'wets' in 9 and 'does not wet' in 0, while guessing that metals alone are wetted gets 50. No nitride, silica or passivated face was among these. A search of twice the effort from another seed, on 25 random pairs of this sort, ended over 0.1 eV lower for 8 of 129 structures and as much higher for 1 (by at most 1.2 eV, or 11% of that one's binding against free atoms). It found 6 forms that the first hadn't, and missed 3. With a denser mesh (and a metal one layer thicker) or a wider sheet, the binding per atom of 12 clusters of four against free atoms moved by at most 0.09 eV (2%). Heaped less flat moved by at most 0.11 eV (10% of its mean size), but for one case whose new search missed the lowest heap, by 2.0 eV.", "doubts": ["Some of these results are doubtful; see the notes after them."], "energies_eV": {"heaped less flat, for the whole cluster (positive if flat is lower)": {"r²SCAN+rVV10": -1.32, "PBEsol": -1.21, "rev-vdW-DF2": -1.3, "HSE06+D3(BJ)": -1.22}, "binding per atom, against lone adatoms": {"r²SCAN+rVV10": 3.07, "PBEsol": 3.89, "rev-vdW-DF2": 3.66, "HSE06+D3(BJ)": 3.01}, "binding of the last atom, against a lone adatom": {"r²SCAN+rVV10": 3.86, "PBEsol": 4.73, "rev-vdW-DF2": 4.45}, "energy per atom over the bulk metal": {"r²SCAN+rVV10": 2.77, "PBEsol": 2.69, "rev-vdW-DF2": 2.63}, "binding per atom, against free atoms": {"r²SCAN+rVV10": 3.99, "PBEsol": 5.01, "rev-vdW-DF2": 4.72, "HSE06+D3(BJ)": 3.92}, "binding against two clusters, of 4 and 2 atoms": {"r²SCAN+rVV10": 4.69, "PBEsol": 4.94, "rev-vdW-DF2": 4.71, "HSE06+D3(BJ)": 4.65}, "binding against two clusters, of 3 and 3 atoms": {"r²SCAN+rVV10": 3.25, "PBEsol": 3.06, "rev-vdW-DF2": 2.99}}, "agreement_on_the_sign": {"heaped less flat, for the whole cluster (positive if flat is lower)": "all 4 methods agree", "binding per atom, against lone adatoms": "all 4 methods agree"}, "structures_in_r²SCAN+rVV10": {"surface_cell_ang": [[12.5, 0.0], [6.25, 10.82]], "flat": {"shape": "planar", "raised_atoms": 0, "distances_between_neighbours_ang": [2.27, 2.35, 2.46, 2.6, 2.61, 2.63, 2.79, 2.81, 2.84], "each_atom's_nearest_in_the_slab_ang": ["N 2.21, B 2.52", "N 2.25, B 2.48", "N 2.27, B 2.56", "N 2.25, B 2.53", "N 2.28, B 2.51", "N 2.33, B 2.51"], "heights_over_the_clean_slab's_highest_atom_but_H_ang": [2.57, 2.62, 2.45, 2.5, 2.52, 2.57], "largest_move_of_a_slab_atom_but_H_ang": 0.57, "bader_charge_e": 1.66, "atoms'_Hirshfeld_moments_muB": [0.1, 0.4, 0.1, 0.3, 0.2, 0.8], "moment_of_the_cell_muB": 2.0, "highest_filled_and_lowest_empty_level_on_the_mesh_from_the_vacuum_eV": [-3.77, -3.39], "binding_within_the_cluster_lifted_off_and_frozen_eV": 17.84, "binding_of_that_frozen_cluster_to_the_slab_eV": 4.8, "distance_to_its_periodic_image_ang": 7.1, "atoms_from_its_middle_ang": ["Nb -0.25 0.48 0.03", "Nb 0.91 -1.69 0.08", "Nb -1.67 -1.98 -0.09", "Nb 2.53 0.61 -0.04", "Nb 1.34 2.54 -0.02", "Nb -2.85 0.04 0.03"], "nearest_slab_atoms_ang": ["N -0.21 0.42 -2.18", "N 2.35 0.40 -2.27", "N 1.07 -1.79 -2.16", "N -1.47 -1.79 -2.34", "N 1.07 2.60 -2.28", "N -2.76 0.40 -2.27", "B 1.07 -0.31 -1.97", "B 2.36 1.88 -2.21", "B -1.48 -0.33 -2.05", "B -0.21 1.88 -2.09", "B -0.20 -2.52 -2.20", "B -2.72 -2.49 -2.60", "B 3.57 -0.33 -2.53", "B -3.98 -0.33 -2.59", "B 1.06 4.03 -2.53", "B 2.32 -2.50 -2.46", "B -2.71 1.87 -2.42", "N -2.70 -3.93 -2.65"]}, "heaped": {"shape": "three-dimensional", "raised_atoms": 2, "distances_between_neighbours_ang": [2.26, 2.36, 2.37, 2.51, 2.56, 2.67, 2.74, 2.74, 2.83, 2.84, 2.86, 3.03], "each_atom's_nearest_in_the_slab_ang": ["N 2.34, B 2.58", "N 2.38, B 2.50, B 2.72", "N 2.36, B 2.62", "B 4.53", "B 4.28", "N 2.43, B 2.58"], "heights_over_the_clean_slab's_highest_atom_but_H_ang": [2.58, 2.51, 2.56, 4.75, 4.74, 2.62], "largest_move_of_a_slab_atom_but_H_ang": 0.47, "bader_charge_e": 1.1, "atoms'_Hirshfeld_moments_muB": [0.0, 0.0, 0.0, 0.0, 0.0, 0.0], "moment_of_the_cell_muB": 0.0, "highest_filled_and_lowest_empty_level_on_the_mesh_from_the_vacuum_eV": [-3.5, -2.78], "binding_within_the_cluster_lifted_off_and_frozen_eV": 21.45, "binding_of_that_frozen_cluster_to_the_slab_eV": 2.51, "distance_to_its_periodic_image_ang": 8.9, "atoms_from_its_middle_ang": ["Nb -0.62 -1.34 -0.71", "Nb 1.74 -1.26 -0.78", "Nb 0.62 1.24 -0.73", "Nb 1.15 -0.19 1.46", "Nb -1.02 0.46 1.44", "Nb -1.88 1.09 -0.67"], "nearest_slab_atoms_ang": ["N -0.69 -1.14 -3.04", "N 0.60 1.06 -3.08", "N 1.86 -1.13 -3.16", "N -1.94 1.06 -3.10", "B 0.60 -1.87 -2.93", "B -0.67 0.32 -2.82", "B 1.87 0.32 -2.99", "B 0.59 2.49 -3.27", "B -1.93 -1.85 -3.23", "B 3.10 -1.84 -3.31", "B -1.91 2.50 -3.27", "B -3.17 0.32 -3.29", "N 0.59 -3.31 -3.21"]}}, "states_in_HSE06+D3(BJ)": {"flat": {"moment_of_the_cell_muB": 2.0, "highest_filled_and_lowest_empty_level_on_the_mesh_from_the_vacuum_eV": [-3.68, -3.06]}, "heaped": {"moment_of_the_cell_muB": 0.0, "highest_filled_and_lowest_empty_level_on_the_mesh_from_the_vacuum_eV": [-3.7, -2.52]}, "clean slab": {"band_edges_from_the_vacuum_on_a_3x3_mesh_through_Gamma_eV": [-6.57, -0.9]}, "D3's_part_of_heaped_less_flat_which_can_jump_with_coordination_eV": 0.38}, "lone_adatom": {"binding_against_the_free_atom_eV": {"r²SCAN+rVV10": 0.93, "PBEsol": 1.12, "rev-vdW-DF2": 1.05, "HSE06+D3(BJ)": 0.91}, "in_r²SCAN+rVV10": {"each_atom's_nearest_in_the_slab_ang": ["N 2.34"], "heights_over_the_clean_slab's_highest_atom_but_H_ang": [2.44], "largest_move_of_a_slab_atom_but_H_ang": 0.1, "bader_charge_e": 0.21, "atoms'_Hirshfeld_moments_muB": [4.3], "moment_of_the_cell_muB": 5.0, "highest_filled_and_lowest_empty_level_on_the_mesh_from_the_vacuum_eV": [-3.52, -2.15]}}, "free_atom's_unpaired_electrons": {"r²SCAN+rVV10": 5.0, "PBEsol": 5.0, "rev-vdW-DF2": 5.0, "HSE06+D3(BJ)": 5.0}, "bulk_metal_cohesive_energy_eV": {"r²SCAN+rVV10": 6.76, "PBEsol": 7.7, "rev-vdW-DF2": 7.34}, "clean_slab_in_r²SCAN+rVV10": {"band_edges_from_the_vacuum_on_a_3x3_mesh_through_Gamma_eV": [-6.04, -0.84]}, "other_runs": "Those of the lone adatom, the clean slab and the other references are in this pair's record of two atoms, and each smaller cluster's in its own.", "notes_on_the_results": {"doubts": ["The program questioned the state or energy of the free atom in PBEsol (fractionally_occupied_shell) and the free atom in rev-vdW-DF2 (fractionally_occupied_shell)."]}, "run_times": ["relaxations with a learned potential, and not DFT, 5 runs (56 atoms): 1 to 20 s each on one shared H100.", "search for a cluster's structures on the learned potential PET-MAD-S v1.6.0 (56 atoms): 354 s on 8 vCPUs (AMD EPYC).", "search for a cluster's structures on the learned potential PET-OMat-S v1.0.0 (56 atoms): 267 s on 8 vCPUs (AMD EPYC).", "r²SCAN+rVV10 points of a first look at a cluster, in the DFT code, 10 runs (56 atoms): 93 to 253 s each on 8 vCPUs (AMD EPYC, AMD EPYC 9755, Intel Xeon).", "r²SCAN+rVV10 points of a first look at a cluster (first steps chosen on PET-MAD-S v1.6.0, corrected to them), in the DFT code, 6 runs (56 atoms): 98 to 284 s each on 8 vCPUs (AMD EPYC, AMD EPYC 9755, Intel Xeon).", "r²SCAN+rVV10 points of a first look at a cluster (first steps chosen on PET-OMat-S v1.0.0, corrected to them), in the DFT code, 6 runs (56 atoms): 108 to 362 s each on 8 vCPUs (AMD EPYC, AMD EPYC 9755, Intel Xeon).", "r²SCAN+rVV10 points that relax a cluster (first steps chosen on PET-MAD-S v1.6.0, corrected to them), in the DFT code (56 atoms): 389 s on 8 vCPUs (Intel Xeon).", "r²SCAN+rVV10 points that relax a cluster (first steps chosen on PET-OMat-S v1.0.0, corrected to them), in the DFT code, 2 runs (56 atoms): 125 to 370 s each on 8 vCPUs (AMD EPYC, Intel Xeon).", "r²SCAN+rVV10 points that relax a cluster, in the DFT code, 4 runs (56 atoms): 93 to 1,330 s each on 8 vCPUs (AMD EPYC, Intel Xeon).", "r²SCAN+rVV10 points that relax a cluster, with the search for lower states (first steps chosen on PET-MAD-S v1.6.0, corrected to them), in the DFT code (56 atoms): 528 s on 16 vCPUs (Intel Xeon).", "r²SCAN+rVV10 points that relax a cluster, with the search for lower states, in the DFT code, 2 runs (56 atoms): 326 to 337 s each on 16 vCPUs (AMD EPYC).", "PBEsol points that relax a cluster, with the search for lower states (first steps chosen on PET-MAD-S v1.6.0, corrected to them), in the DFT code (56 atoms): 306 s on 16 vCPUs (AMD EPYC).", "rev-vdW-DF2 points that relax a cluster, with the search for lower states (first steps chosen on PET-MAD-S v1.6.0, corrected to them), in the DFT code (56 atoms): 166 s on 16 vCPUs (AMD EPYC).", "HSE06+D3(BJ) single point of a cluster on its slab, with the search for lower states, in the DFT code, 2 runs (56 atoms): 459 to 785 s each on 32 vCPUs (AMD EPYC).", "r²SCAN+rVV10 single points of a cluster lifted off its slab, with the search for lower states, in the DFT code, 2 runs (6 atoms): 148 to 304 s each on 8 vCPUs (AMD EPYC).", "PBEsol points that relax a cluster, with the search for lower states, in the DFT code (56 atoms): 125 s on 16 vCPUs (Intel Xeon).", "rev-vdW-DF2 points that relax a cluster, with the search for lower states, in the DFT code (56 atoms): 183 s on 16 vCPUs (Intel Xeon)."]}